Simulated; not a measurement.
{"property": "local vibrational modes of a defect", "host": "Hf₀.₅Zr₀.₅O₂ in hafnia's polar orthorhombic form, with Hf and Zr in alternate (001) planes", "formula": "HfZrO4", "defect": "S on a site of O", "symbol": "S_O", "charge": "-1", "space_group_of_the_host": "Pc", "series": ["Local modes of an atom on a site of O in Hf₀.₅Zr₀.₅O₂ in hafnia's polar orthorhombic form, with Hf and Zr in alternate (001) planes", "Local modes of S_O in Hf₀.₅Zr₀.₅O₂ in hafnia's polar orthorhombic form, with Hf and Zr in alternate (001) planes, by charge", "Local modes of S_O(-1) across hosts"], "method": "Every value is calculated by DFT, and not measured, in the plane-wave PAW program VASP 6.6.1, and is in the meta-GGA r²SCAN unless it's under another method's name. The cell has 96 sites, on the lattice of r²SCAN in our DFT code, with one mean-value k-point, a cutoff of 500 eV and the PAW files Hf_sv_GW, O_GW_new, S_GW and Zr_sv_GW. Its charge has a uniform background, and its forces no correction for that. Each run began with a rough one in PBEsol, from neutral atoms, whose mismatch in charge can set off a BRMIX warning there. The form and spin that it starts from were the lowest at this charge in HSE06, in a search of many sites, shapes and spins in our DFT code, in which this charge is stable for some Fermi levels. That leaves out states whose carrier spreads into the host's bands. Such a search misses a lower form in about 4% of cases. r²SCAN relaxed that start, and moved the light atom (S#1) by ±0.02 Å along three axes. The other force constants began as the perfect supercell's in r²SCAN, with guessed springs for new bonds. Those that a local mode needs were then calculated, by further moves along it, until at least 95% of it lay along calculated moves. That analysis is by our own code. To compare methods, the screened hybrid HSE06 and the GGAs PBEsol and RPBE were each set to relax the defect in that cell, and to move one light atom there along its stiffest axis. All keep that one lattice. Each method's own would change its values. There is no dispersion term, spin–orbit coupling, temperature or zero-point expansion of the lattice.", "lab_check": "For modes of heavier atoms, r²SCAN passed a check against 45 measured lines in semiconductors, with none in an oxide. It found no mode for one. Its harmonic values of the rest were 2.0% off on average and 9% at worst, and its changes between defects in one host were 8% off, with the right sign in 269 of the 270 that were over 3%. HSE06 was about 2% off, and PBEsol and RPBE 3 to 4% too low. Over both H and heavier atoms, 45 isotope shifts were 4.6% off. Most of the measured lines were read in abstracts, reviews and tables, and no mode in a gap of the host's bands was among them.", "known_error": "In 95 defects in oxides, nitrides and other crystals with wide gaps, a cell of about twice this size changed local modes by 0.5% on average and 2.6% at most, but for one that relaxed otherwise. A 2×2×2 k-mesh changed those of about 120 defects by 0.2% on average and 3% at most. Harder PAW files at 950 eV changed 115 defects' modes by 0.5% on average and 7% at most. Moving every atom changed three defects' by at most 0.2%. A mode near a band's edge can count as local in one cell and not in another, and one can be missed if it's weakly localised, above all in a gap, or if it lies mostly on a displaced neighbour. Under 1,000 cm⁻¹ HSE06's values, which come from its forces, are now and then rough. ", "definitions": "A local mode here lies outside the perfect crystal's phonon bands (over 1% above their top, or in a gap and 2.5% clear of them), and has at least 30% of its kinetic energy on the light atoms and their neighbours. The defect's other atoms may have modes of their own, which are given apart, and only where they were calculated and lie over 2% above the bands. The point group is that of the atoms within about 3 Å of the defect, to 0.05 Å. Modes that it makes degenerate are given as one, at their mean, since the cell's shape and its k-points can split them, and can lower the point group too. Wavenumbers are harmonic unless they're called anharmonic, and are for each element's commonest isotope. Whether a mode shows in infrared absorption or Raman scattering isn't calculated. A light atom's force constants and own wavenumbers are with every other atom held, along its three principal axes, and aren't lines of a spectrum. Its quartiles are those of the wavenumbers among which its kinetic energy along that axis is shared once all atoms move. Inside the host's bands these are rough, since they rest mostly on the perfect crystal's force constants, and are no sharp lines. A small v is a vacancy.", "notes": ["In the search this charge was not stable in r²SCAN, so it may not occur in equilibrium."], "structure_in_r²SCAN": {"shape": "One S lies 0.40 Å from a 3-fold site of O, with 2 Zr at 2.36 to 2.42 Å, 2 Hf at 2.48 to 3.00 Å and 7 O at 2.63 to 2.99 Å.", "point_group": "C1", "atoms_Å": {"S#1": "0.000 0.000 0.000", "Zr#2": "-0.759 2.176 0.495", "Zr#3": "2.182 -0.944 0.438", "Hf#4": "-0.315 -0.943 -2.268", "O#5": "0.980 -2.256 -0.918", "O#6": "-1.713 -1.887 -0.949", "O#7": "-2.537 0.989 -0.256", "O#8": "1.566 0.090 2.383", "O#9": "-1.168 0.979 2.426", "Hf#10": "-0.247 -0.806 2.876"}, "largest_force_left_eV/Å": 0.007}, "electrons_in_r²SCAN": {"net_spin_μB": 1, "moments_in_the_atoms'_spheres_μB": {"Zr#2": 0.25}, "least_gap_within_one_spin_at_the_k_point_eV": 0.26, "energies_of_other_net_spins_above_it_unrelaxed_eV": {"3 μB": 3.93}}, "top_of_the_host's_phonon_bands_in_r²SCAN": "784 cm⁻¹, from the force constants of a perfect cell of 144 sites. Those lack the long-range field of the longest longitudinal optical waves, which may lie higher, or in a gap. Without that field a gap among the optical bands can also close, and a mode in it then isn't listed.", "local_modes": "In r²SCAN none was found about S#1, whose motion is shared among the host's own modes, or only weakly localised.", "light_atoms_in_r²SCAN": [{"atom": "S#1", "neighbours_Å": {"Zr#2": 2.358, "Zr#3": 2.417, "Hf#4": 2.476, "O#5": 2.625, "O#6": 2.72, "O#7": 2.735, "O#8": 2.853, "O#9": 2.865, "Hf#10": 2.997}, "principal_axes": [{"axis": "-0.52 0.82 0.26", "force_constant_eV/Å²": 28.3, "own_wavenumber_cm⁻¹": 490, "quartiles_cm⁻¹": [440, 510, 550]}, {"axis": "-0.68 -0.21 -0.71", "force_constant_eV/Å²": 16.6, "own_wavenumber_cm⁻¹": 376, "quartiles_cm⁻¹": [310, 370, 420]}, {"axis": "0.52 0.54 -0.66", "force_constant_eV/Å²": 5.88, "own_wavenumber_cm⁻¹": 224, "quartiles_cm⁻¹": [160, 170, 220]}]}], "own_wavenumber_of_S#1_along_its_stiffest_axis": {"by_method_cm⁻¹": {"r²SCAN": 490, "HSE06": 493, "PBEsol": 475, "RPBE": 482}, "methods'_range_as_%_of_their_mean": 3.8}, "bonds_by_method_Å": {"mean from S#1 to Zr#2 and Zr#3": {"r²SCAN": 2.388, "HSE06": 2.391, "PBEsol": 2.392, "RPBE": 2.388}}, "host_crystal": {"primitive_cell_Å": ["0.0000 5.0511 0.0000", "-0.0077 0.0000 5.0781", "5.2654 0.0000 -0.0080"], "supercell_matrices": {"96 sites": [[0, 0, 2], [1, 2, 0], [-2, 0, 1]]}}, "run_times": ["r²SCAN relaxation, force constants and local modes, in VASP, in the small cell (96 atoms): 5,824 s on 16 vCPUs (AMD EPYC).", "HSE06 relaxation and displacements, in VASP, in the small cell (96 atoms): 18,966 s on 32 vCPUs (Intel Xeon).", "PBEsol relaxation and displacements, in VASP, in the small cell (96 atoms): 1,690 s on 16 vCPUs (AMD EPYC).", "RPBE relaxation and displacements, in VASP, in the small cell (96 atoms): 3,855 s on 16 vCPUs (AMD EPYC).", "r²SCAN single point at another spin, in VASP, in the small cell (96 atoms): 322 s on 16 vCPUs (AMD EPYC)."]}